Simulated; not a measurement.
{"formula": "Ba4AgCuO6", "space_group": "Cmcm", "property": "infrared spectrum", "method": {"name": "r²SCAN, from the harmonic vibrations at Γ and the Born charges", "program": "dft", "known_error": "In our tests of r²SCAN on 200 measured infrared and Raman lines of 41 crystals, half of the frequencies were within 1.6% and nine in ten within 7%, soft ones worst, but no intensity was compared with a measurement."}, "notes": ["By symmetry, the optical modes are 9Ag + 10B1g + 7B2g + 7B3g, seen in Raman spectra alone; 10B1u + 12B2u + 8B3u, seen in infrared spectra alone; and 6Au, seen in neither.", "Only a few kinds of bond are examined in naming a mode's motion, so it may also stretch others.", "The lines are at their harmonic, transverse frequencies. Stability away from Γ wasn't calculated. Intensities are areas, averaged over directions and for a mole of the formula as it's written. A relative one has the largest as 100, and is null where symmetry forbids the line. Brackets give the direction of the field that is absorbed. Only the main shares of the kinetic energy are given.", "The remaining notes are on the crystal's structure and ground state.", "The gap in r²SCAN is typically 20 to 30% too narrow, by our tests."], "values": {"infrared_active_lines": 30, "strongest_line_cm-1": 469, "its_intensity_km_per_mol": 1488, "total_intensity_km_per_mol": 6234, "highest_polar_longitudinal_frequency_cm-1": 610, "lines": [{"frequency_cm-1": 60, "symmetry": "B1u (∥ c)", "relative_intensity": 0, "raman_active": false, "kinetic_energy": "Ba 72%"}, {"frequency_cm-1": 61, "symmetry": "Ag", "relative_intensity": null, "raman_active": true, "kinetic_energy": "Ba 62%, Ag 33%"}, {"frequency_cm-1": 63, "symmetry": "Au", "relative_intensity": null, "raman_active": false, "kinetic_energy": "Ba 79%"}, {"frequency_cm-1": 65, "symmetry": "B1g", "relative_intensity": null, "raman_active": true, "kinetic_energy": "Ba 68%, Ag 25%"}, {"frequency_cm-1": 80, "symmetry": "B1g", "relative_intensity": null, "raman_active": true, "kinetic_energy": "Ba 97%"}, {"frequency_cm-1": 82, "symmetry": "B2u (∥ b)", "relative_intensity": 0, "raman_active": false, "kinetic_energy": "Ba 69%, Ag 23%"}, {"frequency_cm-1": 83, "symmetry": "B2g", "relative_intensity": null, "raman_active": true, "kinetic_energy": "Ba 99%"}, {"frequency_cm-1": 90, "symmetry": "B1g", "relative_intensity": null, "raman_active": true, "kinetic_energy": "Ba 97%"}, {"frequency_cm-1": 93, "symmetry": "B3u (∥ a)", "relative_intensity": 0, "raman_active": false, "kinetic_energy": "Ba 89%"}, {"frequency_cm-1": 93, "symmetry": "Au", "relative_intensity": null, "raman_active": false, "kinetic_energy": "Ba 92%"}, {"frequency_cm-1": 93, "symmetry": "B3g", "relative_intensity": null, "raman_active": true, "kinetic_energy": "Ag 83%"}, {"frequency_cm-1": 94, "symmetry": "B2g", "relative_intensity": null, "raman_active": true, "kinetic_energy": "Ba 99%"}, {"frequency_cm-1": 98, "symmetry": "B2u (∥ b)", "relative_intensity": 0, "raman_active": false, "kinetic_energy": "Ba 82%"}, {"frequency_cm-1": 99, "symmetry": "B1u (∥ c)", "relative_intensity": 6, "raman_active": false, "kinetic_energy": "Ag 71%, Ba 24%"}, {"frequency_cm-1": 109, "symmetry": "B3u (∥ a)", "relative_intensity": 0, "raman_active": false, "kinetic_energy": "Ba 100%"}, {"frequency_cm-1": 111, "symmetry": "B3g", "relative_intensity": null, "raman_active": true, "kinetic_energy": "Ba 96%"}, {"frequency_cm-1": 113, "symmetry": "B1u (∥ c)", "relative_intensity": 10, "raman_active": false, "kinetic_energy": "Ba 76%"}, {"frequency_cm-1": 114, "symmetry": "B2g", "relative_intensity": null, "raman_active": true, "kinetic_energy": "Ba 98%"}, {"frequency_cm-1": 117, "symmetry": "Ag", "relative_intensity": null, "raman_active": true, "kinetic_energy": "Ba 90%"}, {"frequency_cm-1": 122, "symmetry": "B1g", "relative_intensity": null, "raman_active": true, "kinetic_energy": "Ba 96%"}, {"frequency_cm-1": 123, "symmetry": "B2u (∥ b)", "relative_intensity": 19, "raman_active": false, "kinetic_energy": "Ba 43%, Ag 38%"}, {"frequency_cm-1": 126, "symmetry": "Ag", "relative_intensity": null, "raman_active": true, "kinetic_energy": "Ag 52%, Ba 45%"}, {"frequency_cm-1": 131, "symmetry": "B2u (∥ b)", "relative_intensity": 0, "raman_active": false, "kinetic_energy": "Ba 83%"}, {"frequency_cm-1": 137, "symmetry": "B3g", "relative_intensity": null, "raman_active": true, "kinetic_energy": "Ba 82%"}, {"frequency_cm-1": 140, "symmetry": "B1u (∥ c)", "relative_intensity": 17, "raman_active": false, "kinetic_energy": "Cu 48%, O 31%, Ba 21%", "motion": "shifts CuO₄ groups"}, {"frequency_cm-1": 143, "symmetry": "B2g", "relative_intensity": null, "raman_active": true, "kinetic_energy": "O 98%"}, {"frequency_cm-1": 150, "symmetry": "B3u (∥ a)", "relative_intensity": 6, "raman_active": false, "kinetic_energy": "Ag 65%, Ba 23%"}, {"frequency_cm-1": 150, "symmetry": "B1g", "relative_intensity": null, "raman_active": true, "kinetic_energy": "Ag 50%, Ba 33%, O 17%"}, {"frequency_cm-1": 152, "symmetry": "B2u (∥ b)", "relative_intensity": 19, "raman_active": false, "kinetic_energy": "Cu 31%, Ba 30%, O 28%"}, {"frequency_cm-1": 154, "symmetry": "Ag", "relative_intensity": null, "raman_active": true, "kinetic_energy": "Ba 99%"}, {"frequency_cm-1": 161, "symmetry": "B1u (∥ c)", "relative_intensity": 9, "raman_active": false, "kinetic_energy": "Ba 34%, O 32%, Cu 31%", "motion": "shifts CuO₄ groups"}, {"frequency_cm-1": 167, "symmetry": "B3u (∥ a)", "relative_intensity": 32, "raman_active": false, "kinetic_energy": "Cu 48%, O 32%, Ba 20%", "motion": "shifts CuO₄ groups"}, {"frequency_cm-1": 168, "symmetry": "Au", "relative_intensity": null, "raman_active": false, "kinetic_energy": "Cu 41%, O 31%, Ba 29%", "motion": "shifts CuO₄ groups"}, {"frequency_cm-1": 185, "symmetry": "B1g", "relative_intensity": null, "raman_active": true, "kinetic_energy": "O 91%"}, {"frequency_cm-1": 187, "symmetry": "B2u (∥ b)", "relative_intensity": 0, "raman_active": false, "kinetic_energy": "Cu 56%, O 24%, Ba 20%", "motion": "shifts CuO₄ groups"}, {"frequency_cm-1": 200, "symmetry": "B2g", "relative_intensity": null, "raman_active": true, "kinetic_energy": "O 99%", "motion": "turns CuO₄ groups"}, {"frequency_cm-1": 207, "symmetry": "B1u (∥ c)", "relative_intensity": 19, "raman_active": false, "kinetic_energy": "O 82%"}, {"frequency_cm-1": 210, "symmetry": "B3u (∥ a)", "relative_intensity": 1, "raman_active": false, "kinetic_energy": "O 99%"}, {"frequency_cm-1": 214, "symmetry": "B2g", "relative_intensity": null, "raman_active": true, "kinetic_energy": "O 98%", "motion": "turns CuO₄ groups"}, {"frequency_cm-1": 215, "symmetry": "B2u (∥ b)", "relative_intensity": 25, "raman_active": false, "kinetic_energy": "O 83%"}, {"frequency_cm-1": 221, "symmetry": "B1g", "relative_intensity": null, "raman_active": true, "kinetic_energy": "O 95%", "motion": "turns CuO₄ groups"}, {"frequency_cm-1": 221, "symmetry": "Au", "relative_intensity": null, "raman_active": false, "kinetic_energy": "O 99%"}, {"frequency_cm-1": 223, "symmetry": "Ag", "relative_intensity": null, "raman_active": true, "kinetic_energy": "O 93%"}, {"frequency_cm-1": 232, "symmetry": "B3g", "relative_intensity": null, "raman_active": true, "kinetic_energy": "O 96%", "motion": "turns CuO₄ groups"}, {"frequency_cm-1": 235, "symmetry": "B1g", "relative_intensity": null, "raman_active": true, "kinetic_energy": "O 99%", "motion": "turns CuO₄ groups"}, {"frequency_cm-1": 243, "symmetry": "B2u (∥ b)", "relative_intensity": 11, "raman_active": false, "kinetic_energy": "O 95%", "motion": "bends CuO₄ groups"}, {"frequency_cm-1": 245, "symmetry": "B1u (∥ c)", "relative_intensity": 9, "raman_active": false, "kinetic_energy": "O 94%", "motion": "bends CuO₄ groups"}, {"frequency_cm-1": 282, "symmetry": "Ag", "relative_intensity": null, "raman_active": true, "kinetic_energy": "O 98%", "motion": "turns CuO₄ groups"}, {"frequency_cm-1": 321, "symmetry": "B1u (∥ c)", "relative_intensity": 21, "raman_active": false, "kinetic_energy": "O 71%, Cu 28%", "motion": "bends CuO₄ groups"}, {"frequency_cm-1": 322, "symmetry": "B3g", "relative_intensity": null, "raman_active": true, "kinetic_energy": "O 93%"}, {"frequency_cm-1": 347, "symmetry": "B2u (∥ b)", "relative_intensity": 33, "raman_active": false, "kinetic_energy": "O 76%, Cu 23%", "motion": "bends CuO₄ groups"}, {"frequency_cm-1": 362, "symmetry": "B1u (∥ c)", "relative_intensity": 3, "raman_active": false, "kinetic_energy": "O 84%, Cu 16%", "motion": "bends CuO₄ groups"}, {"frequency_cm-1": 375, "symmetry": "B2u (∥ b)", "relative_intensity": 0, "raman_active": false, "kinetic_energy": "O 92%", "motion": "bends CuO₄ groups"}, {"frequency_cm-1": 387, "symmetry": "B2g", "relative_intensity": null, "raman_active": true, "kinetic_energy": "O 100%", "motion": "bends CuO₄ groups"}, {"frequency_cm-1": 405, "symmetry": "B1g", "relative_intensity": null, "raman_active": true, "kinetic_energy": "O 98%", "motion": "bends CuO₄ groups"}, {"frequency_cm-1": 407, "symmetry": "Au", "relative_intensity": null, "raman_active": false, "kinetic_energy": "O 88%", "motion": "bends CuO₄ groups"}, {"frequency_cm-1": 413, "symmetry": "B3u (∥ a)", "relative_intensity": 13, "raman_active": false, "kinetic_energy": "O 91%", "motion": "bends CuO₄ groups"}, {"frequency_cm-1": 427, "symmetry": "Ag", "relative_intensity": null, "raman_active": true, "kinetic_energy": "O 100%"}, {"frequency_cm-1": 441, "symmetry": "B3g", "relative_intensity": null, "raman_active": true, "kinetic_energy": "O 100%", "motion": "stretches Cu–O antisymmetrically"}, {"frequency_cm-1": 453, "symmetry": "B2u (∥ b)", "relative_intensity": 0, "raman_active": false, "kinetic_energy": "O 97%", "motion": "stretches Ag–O"}, {"frequency_cm-1": 461, "symmetry": "Ag", "relative_intensity": null, "raman_active": true, "kinetic_energy": "O 100%", "motion": "stretches Ag–O"}, {"frequency_cm-1": 469, "symmetry": "B3u (∥ a)", "relative_intensity": 100, "raman_active": false, "kinetic_energy": "O 85%", "motion": "stretches Ag–O"}, {"frequency_cm-1": 473, "symmetry": "B1g", "relative_intensity": null, "raman_active": true, "kinetic_energy": "O 87%", "motion": "stretches Ag–O"}, {"frequency_cm-1": 479, "symmetry": "Au", "relative_intensity": null, "raman_active": false, "kinetic_energy": "O 69%, Cu 31%", "motion": "stretches Cu–O antisymmetrically"}, {"frequency_cm-1": 481, "symmetry": "B3u (∥ a)", "relative_intensity": 26, "raman_active": false, "kinetic_energy": "O 68%, Cu 31%", "motion": "stretches Cu–O antisymmetrically"}, {"frequency_cm-1": 530, "symmetry": "B3g", "relative_intensity": null, "raman_active": true, "kinetic_energy": "O 100%", "motion": "stretches Cu–O symmetrically"}, {"frequency_cm-1": 532, "symmetry": "Ag", "relative_intensity": null, "raman_active": true, "kinetic_energy": "O 100%", "motion": "stretches Cu–O symmetrically"}, {"frequency_cm-1": 577, "symmetry": "B1u (∥ c)", "relative_intensity": 22, "raman_active": false, "kinetic_energy": "O 67%, Cu 33%", "motion": "stretches Cu–O antisymmetrically"}, {"frequency_cm-1": 598, "symmetry": "B2u (∥ b)", "relative_intensity": 17, "raman_active": false, "kinetic_energy": "O 70%, Cu 30%", "motion": "stretches Cu–O antisymmetrically"}]}, "structure": {"cell": {"a": 13.126, "b": 5.708, "c": 11.317}, "sites": [["Ag", "4c", 0, 0.4267, 0.25], ["Ba", "8e", 0.3529, 0, 0], ["Ba", "8g", 0.1434, 0.9415, 0.25], ["Cu", "4a", 0, 0, 0], ["O", "8e", 0.1445, 0, 0], ["O", "8f", 0, 0.2509, 0.6015], ["O", "8g", 0.1599, 0.4194, 0.25]], "relaxed_in": "r²SCAN", "starting_structure": "a guess, made by putting other elements into another crystal's structure, and relaxing or resizing it with learned potentials"}, "ground_state": {"method": "r²SCAN", "program": "dft", "energy_above_hull_meV_per_atom": 0, "magnetic_order": "none"}, "notes_on_the_results": {"notes": ["The Born charges, as means over directions and each element's atoms, are 0.53 for Ag, 2.77 for Ba, 1.31 for Cu and −2.15 for O. A line's dipole needn't follow from the mean Born charges, since their principal values run from 0.01 to 1.44 for Ag, from 0.25 to 1.91 for Cu and from −2.99 to −1.29 for O."]}, "run_times": {"this_property": ["r²SCAN DFPT Γ-point phonons, permittivity and Born charges with their ground state (24 atoms, 40 k-points, further k-points of its own for the field's response): 2.7 min on 16 vCPUs (Intel Xeon)."]}}